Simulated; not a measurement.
{"series": "Selective deposition: Hf(MeCp)₂Me(OMe) [methoxo(methyl)bis(methylcyclopentadienyl)hafnium] on a layer of each inhibitor on bare W(110)", "what_changes": "the inhibitor", "about": "These values are gathered from the members' own records, and the series may have further members that aren't given here. A pair of members is compared in the methods that have both. The methods disagree on it if two put it in opposite orders, each by more than any stated margin, and it's otherwise too close to tell if one is within that margin. Signs are counted likewise. A percentage is null where the mean size is within the margin. Agreement between methods doesn't show that they're right.", "quantities": [{"quantity": "the whole precursor's adsorption energy on the full layer, in eV", "methods_and_checks": ["Plane-wave PAW DFT on slabs in the DFT code. Learned potentials proposed the structures, r²SCAN+rVV10 converged them, and any other method is a single point on those. Energies have no zero-point terms. Each member has the fastest of its searched reactions, by transition-state theory at 250 °C and 10 Pa, so the sort can change along the series. A product can fall back until its by-product leaves, or until a further step uses it up, which is assumed to take a second. An H atom that splits off an arriving molecule on a metal is assumed not to return. The layer is one packing in a small periodic cell, on an ideal slab, and a missing molecule repeats in every cell. A real layer has a range of gaps, and boundaries and dirt, and can spread aside to make room. A co-reactant can also change it, as by hydrolysing a silane's remaining ligands. So these numbers don't say whether a real film grows. No barrier in a layer has been checked against a measurement. Forty cases on layers were searched again, from another seed and with twice the effort. In r²SCAN+rVV10, 76 bound states moved by 0.06 eV on average (5% of the binding), and three were lower by 0.2 to 0.9 eV. 126 reactions' tops moved by 0.15 eV (13% of their mean distance from the gas's level): 12 were lower by 0.2 to 1.3 eV, and 14 higher by 0.2 to 1.0. So the fastest rate at 250 °C moved over a hundredfold on 17 of 75 faces. Both searches share their potentials and their rules for sites, and can miss the same path. These are calculated steps on ideal slabs, and no forecast of whether or where a film grows, even where the methods agree. A rule that we built on such steps called 22 of 50 published cases of selective deposition rightly (44%), where always saying “no selectivity” gets 25."], "members": [{"member": "EtOH [ethanol]", "r²SCAN+rVV10": -0.71, "rev-vdW-DF2": -0.64, "optB88-vdW": -0.95}, {"member": "Hacac [acetylacetone (enol)]", "r²SCAN+rVV10": -0.82, "rev-vdW-DF2": -0.68, "optB88-vdW": -0.98}, {"member": "Si(nPr)(OMe)₃ [trimethoxy(propyl)silane]", "r²SCAN+rVV10": -1.12, "rev-vdW-DF2": -1.01, "optB88-vdW": -1.39}, {"member": "SiMe₂(NMe₂)₂ [bis(dimethylamino)dimethylsilane]", "r²SCAN+rVV10": -0.79, "rev-vdW-DF2": -0.67, "optB88-vdW": -0.97}, {"member": "butanal", "r²SCAN+rVV10": -0.78, "rev-vdW-DF2": -0.62, "optB88-vdW": -0.95}, {"member": "hexyne [3-hexyne]", "r²SCAN+rVV10": -0.74, "rev-vdW-DF2": -0.63, "optB88-vdW": -0.92}, {"member": "pyridine", "r²SCAN+rVV10": -0.71, "rev-vdW-DF2": -0.6, "optB88-vdW": -0.88}]}, {"quantity": "the energy of the fastest reaction's top on the full layer, from the reactants, in eV"}, {"quantity": "the whole precursor's adsorption energy on the layer with one molecule missing, in eV", "methods_and_checks": ["Plane-wave PAW DFT on slabs in the DFT code. Learned potentials proposed the structures, r²SCAN+rVV10 converged them, and any other method is a single point on those. Energies have no zero-point terms. Each member has the fastest of its searched reactions, by transition-state theory at 250 °C and 10 Pa, so the sort can change along the series. A product can fall back until its by-product leaves, or until a further step uses it up, which is assumed to take a second. An H atom that splits off an arriving molecule on a metal is assumed not to return. The layer is one packing in a small periodic cell, on an ideal slab, and a missing molecule repeats in every cell. A real layer has a range of gaps, and boundaries and dirt, and can spread aside to make room. A co-reactant can also change it, as by hydrolysing a silane's remaining ligands. So these numbers don't say whether a real film grows. No barrier in a layer has been checked against a measurement. Forty cases on layers were searched again, from another seed and with twice the effort. In r²SCAN+rVV10, 76 bound states moved by 0.06 eV on average (5% of the binding), and three were lower by 0.2 to 0.9 eV. 126 reactions' tops moved by 0.15 eV (13% of their mean distance from the gas's level): 12 were lower by 0.2 to 1.3 eV, and 14 higher by 0.2 to 1.0. So the fastest rate at 250 °C moved over a hundredfold on 17 of 75 faces. Both searches share their potentials and their rules for sites, and can miss the same path. These are calculated steps on ideal slabs, and no forecast of whether or where a film grows, even where the methods agree. A rule that we built on such steps called 22 of 50 published cases of selective deposition rightly (44%), where always saying “no selectivity” gets 25."], "members": [{"member": "EtOH [ethanol]", "r²SCAN+rVV10": -0.64, "rev-vdW-DF2": -0.54, "optB88-vdW": -0.81}, {"member": "Hacac [acetylacetone (enol)]", "r²SCAN+rVV10": -1.73, "rev-vdW-DF2": -1.35, "optB88-vdW": -1.35}, {"member": "Si(nPr)(OMe)₃ [trimethoxy(propyl)silane]", "r²SCAN+rVV10": -1.93, "rev-vdW-DF2": -1.55, "optB88-vdW": -1.63}, {"member": "SiMe₂(NMe₂)₂ [bis(dimethylamino)dimethylsilane]", "r²SCAN+rVV10": -1.98, "rev-vdW-DF2": -1.49, "optB88-vdW": -1.45}, {"member": "butanal", "r²SCAN+rVV10": -1.12, "rev-vdW-DF2": -0.95, "optB88-vdW": -1.31}, {"member": "hexyne [3-hexyne]", "r²SCAN+rVV10": -0.97, "rev-vdW-DF2": -0.83, "optB88-vdW": -1.16}, {"member": "pyridine", "r²SCAN+rVV10": -1.02, "rev-vdW-DF2": -0.87, "optB88-vdW": -1.07}]}, {"quantity": "the energy of the fastest reaction's top on the layer with one molecule missing, from the reactants, in eV"}]}